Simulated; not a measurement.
{"material": "Pnnm RuP₂(010) on P-6c2 BaTiSi₃O₉(11-20)", "family": "junctions of semiconductors and insulators", "design": {"substrate": "BaTiSi3O9", "film": "RuP2", "fit": 1}, "method": "One abrupt interface between two stoichiometric slabs in vacuum, at 0 K, with the film strained to the substrate. Indices are on the axes of each space group's standard setting. Each crystal was relaxed beforehand in r²SCAN+rVV10 in VASP. The learned potential PET-MAD ranked its faces and endings, and with D3 chose the arrangement, and but for magnetic metals and some other magnets set the film's thinning and inner displacements and each slab's far face, which DFT holds as they are. r²SCAN+rVV10 in our DFT code (PAW, 480 eV, dipole correction) relaxed up to 6 Å on each side of the interface, and the same atoms of each slab alone, for up to three pairs of endings. The values are those of the pair with the highest work of separation less the cost of its two cuts, which is the potential's less what the bare slabs gain in DFT. That pair's bare substrate is then looked up in a table, made once beforehand, of the slabs that this library's calculations relaxed for the same cut of that face. The lowest in the same cell and on the same k-mesh is taken, unless one on another mesh, or in a smaller cell that tiles this one, is clearly lower. Any with more paired anions is passed over. The table's slab is run as it stands, in this cell and on this k-mesh, and here it's 0.24 J/m² lower than the search's own. So the work of separation, the substrate's bare levels and the dipole are that slab's. The bare film is the search's own, and may not be its lowest. The field that carries the joined cell's band edges to the interface is still fitted with the search's own slab. Band edges are those of the unstrained bulk crystals in HSE06, plus any spin–orbit shift, lined up by the atoms' potentials in each slab's middle, and followed to the interface along any field there. The spin–orbit shifts of BaTiSi₃O₉ and RuP₂ are from r²SCAN in VASP.", "check_against_measurements": {"summary": "The valence offsets were compared with published measurements on 103 pairs, whatever face was measured, and the conduction offsets on 40, many of them derived from measured gaps. They were 0.91 and 0.93 eV off (root mean square). Half of the valence offsets were within 0.38 eV, but 19 missed by over 1 eV, and the worst by 3.9 eV. Sorted afterwards, those with a face that is said to be made neutral by a partly filled plane, or with a warning of a field, did no better than predicting no change, and those with a gap of over 6 eV were about 1.2 eV off. The work and the dipole are unchecked. About a fifth of the library was added after this comparison: most of its magnets, ordered alloys and semimetals, every crystal of over 24 atoms, and those with Pr, Nd or a noble gas.", "properties": {"valence offset": {"bar": "missed, with a mean error in a change of 0.92 eV, against a bar of 0.35 and 1.76 for predicting no change", "least_change_taken_as_resolved": "0.95 eV"}, "conduction offset": {"bar": "missed, with a mean error in a change of 0.70 eV, against a bar of 0.35 and 1.42 for predicting no change", "least_change_taken_as_resolved": "0.95 eV"}}}, "warnings": ["Only those faces of BaTiSi₃O₉ that have small cells were tried, so it may have one of lower energy.", "Nothing tests how far the two crystals would react in time, or whether this interface could be grown. Other faces, endings or oxygen contents can give very different values."], "caution": "Some of these results are doubtful; see the notes after them.", "substrate": {"formula": "BaTiSi3O9", "space_group": "P-6c2", "lattice_lengths_A": [6.63, 6.63, 9.784], "face": "(11-20)", "cells_in_the_ending": 1, "outer_planes_before_relaxing": "O, SiO₃ at 0.6 Å, Si at 1.1 Å, O₄ at 1.5 Å (the cut goes through a plane of SiO₅, and leaves it partly filled, with O)", "on_the_relaxed_bare_face": "each element's outermost atom lies at a depth of 0.0 Å for O, 0.6 Å for Si, 1.6 Å for Ba and 2.1 Å for Ti", "hse06_gap_eV": 5.07, "r2scan_rvv10_gap_without_spin_orbit_coupling_eV": 3.72, "spin_orbit_coupling_included": true, "bare_ionisation_energy_eV": 9.21, "bare_electron_affinity_eV": 4.15}, "film": {"formula": "RuP2", "space_group": "Pnnm", "lattice_lengths_A": [5.105, 5.891, 2.889], "face": "(010)", "cells_in_the_ending": 1, "outer_planes_before_relaxing": "P, Ru at 0.7 Å, P at 1.5 Å, P at 2.9 Å", "on_the_relaxed_bare_face": "each element's outermost atom lies at a depth of 0.0 Å for P and 0.9 Å for Ru", "note": "The lattice lengths are the unstrained crystal's, and the bare levels the strained film's.", "hse06_gap_eV": 1.04, "r2scan_rvv10_gap_without_spin_orbit_coupling_eV": 0.61, "spin_orbit_coupling_included": true, "bare_ionisation_energy_eV": 6.15, "bare_electron_affinity_eV": 5.11}, "fit": "8 cells of RuP₂(010) on 1 of BaTiSi₃O₉(11-20), with [103] along [0001], in 112.4 Å² and 360 atoms; the film is strained by −1.5% and −3.3% in the plane and +0.9% along its normal", "values": {"valence_offset_eV": 2.94, "conduction_offset_eV": -1.09, "work_of_separation_J_per_m2": 0.76, "shortest_distance_across_A": 1.59, "interface_dipole_eV": -0.13, "alignment": "straddling (type I), with the lower conduction edge in RuP₂ and the higher valence edge in RuP₂"}, "standard_errors": {}, "definitions": {"valence_offset_eV": "The film's valence edge less the substrate's.", "conduction_offset_eV": "The film's conduction edge less the substrate's.", "work_of_separation_J_per_m2": "The energy to part the interface into two relaxed slabs, with the film still strained.", "shortest_distance_across_A": "The shortest distance between an atom of the substrate and one of the film.", "interface_dipole_eV": "How far joining raises the film's levels against the substrate's, from where a common vacuum level puts them."}, "search": ["the learned potential PET-MAD, with D3's dispersion, relaxed 32 placings, and has a work of separation of 1.25 J/m² for this one, against its own bare slabs", "BaTiSi₃O₉ ends, before relaxing and in one cell of its face, in O, SiO₃ at 0.6 Å, Si at 1.1 Å, O₄ at 1.5 Å (the cut goes through a plane of SiO₅, and leaves it partly filled, with O)", "RuP₂ ends, before relaxing and in one cell of its face, in P, Ru at 0.7 Å, P at 1.5 Å, P at 2.9 Å"], "other_endings": [], "bonding": "shortest distance across 1.59 Å (P–O, the film's atom first); contacts within 1.17 times their covalent radii and 0.7 Å of both atoms' shortest: P–O 0.9 per nm² at 1.59 Å, Ru–O 2.7 per nm² at 2.17–2.47 Å, P–Si 0.9 per nm² at 2.28 Å, P–Ba 2.7 per nm² at 3.15–3.72 Å, Ru–Ba 0.9 per nm² at 3.87 Å", "structure": {"cell_A": [[9.784, 0.0, 0.0], [0.0, 11.484, 0.0], [0.0, 0.0, 60.48]], "symbols": "O O O Si O Si O O O O Si O Ba Ba Ti Ti O Si O O O O O Si O O O Si Si O O O Si O O O O O Si O Ba Ba Ti Ti O Si O O O O O Si O O O Si Si O O O Si O O O O O Si O Ba Ba Ti Ti O Si O O O O O Si O O O Si Si O O O Si O O O O O Si O Ba Ba Ti Ti O Si O O O O O Si O O O Si Si O O O Si O O O O O Si O Ba Ba Ti Ti O Si O O O O O Si O O O Si Si O O O Si O O O O O Si O Ba Ba Ti Ti O Si O O O O Si O Si O O O P Ru P P Ru P P Ru P P Ru P P Ru P P Ru P P Ru P P Ru P P Ru P P Ru P P Ru P P Ru P P Ru P P Ru P P Ru P P Ru P P Ru P P Ru P P Ru P P Ru P P Ru P P Ru P P Ru P P Ru P P Ru P P Ru P P Ru P P Ru P P Ru P P Ru P P Ru P P Ru P P Ru P P Ru P P Ru P P Ru P P Ru P P Ru P P Ru P P Ru P P Ru P P Ru P P Ru P P Ru P P Ru P P Ru P P Ru P P Ru P P Ru P P Ru P P Ru P P Ru P P Ru P P Ru P P Ru P P Ru P P Ru P P Ru P P Ru P P Ru P P Ru P P Ru P P Ru P P Ru P", "substrate_atoms": 168, "positions_from_the_learned_potential_A": [[2.42, 4.18, 7.82], [1.1, 7.5, 9.1], [3.82, 7.52, 9.14], [2.44, 3.46, 9.17], [2.45, 9.84, 9.3], [2.45, 8.19, 9.55], [1.12, 0.6, 10.0], [3.76, 0.61, 9.99], [3.79, 3.26, 10.04], [1.11, 3.25, 10.05], [2.45, 11.14, 10.22], [7.34, 6.98, 10.4], [9.76, 5.99, 10.56], [4.93, 5.97, 10.59], [0.19, 1.86, 10.95], [4.69, 1.87, 10.95], [2.43, 8.07, 11.26], [7.32, 11.1, 11.36], [6.05, 3.13, 11.42], [8.64, 3.15, 11.43], [8.68, 0.39, 11.49], [5.97, 0.37, 11.52], [2.45, 10.68, 11.82], [7.34, 7.9, 11.68], [7.34, 9.55, 11.29], [1.11, 1.81, 12.51], [3.77, 1.83, 12.5], [7.34, 3.36, 12.37], [2.44, 9.14, 12.44], [8.7, 7.67, 12.53], [5.99, 7.66, 12.54], [2.43, 4.14, 12.66], [2.44, 2.58, 13.03], [7.33, 4.86, 13.05], [1.1, 6.29, 13.25], [3.8, 6.27, 13.24], [3.77, 9.07, 13.38], [1.12, 9.08, 13.38], [2.45, 5.51, 13.61], [7.34, 2.32, 13.65], [0.09, 11.33, 14.28], [4.79, 11.33, 14.27], [0.01, 7.64, 14.07], [4.89, 7.64, 14.06], [2.45, 2.31, 14.61], [7.34, 5.48, 14.59], [6.0, 9.08, 14.86], [8.68, 9.08, 14.86], [8.68, 6.3, 14.97], [6.0, 6.3, 14.97], [2.45, 4.95, 15.16], [7.34, 2.57, 15.3], [7.34, 4.18, 15.6], [1.1, 7.59, 15.71], [3.79, 7.59, 15.71], [7.34, 9.17, 15.74], [2.45, 3.43, 15.8], [8.68, 1.85, 15.82], [6.0, 1.85, 15.82], [2.45, 9.92, 15.93], [2.45, 8.31, 16.24], [7.34, 10.69, 16.38], [1.1, 0.56, 16.57], [3.79, 0.56, 16.57], [3.79, 3.33, 16.68], [1.1, 3.33, 16.68], [2.45, 11.23, 16.93], [7.34, 8.1, 16.98], [0.0, 5.74, 17.43], [4.89, 5.74, 17.43], [0.0, 1.91, 17.43], [4.89, 1.91, 17.43], [2.45, 8.1, 17.87], [7.34, 11.23, 17.92], [6.0, 3.33, 18.17], [8.68, 3.33, 18.17], [8.68, 0.56, 18.28], [6.0, 0.56, 18.28], [2.45, 10.69, 18.47], [7.34, 8.31, 18.62], [7.34, 9.92, 18.92], [1.1, 1.85, 19.03], [3.79, 1.85, 19.03], [7.34, 3.43, 19.05], [2.45, 9.17, 19.11], [8.68, 7.59, 19.14], [6.0, 7.59, 19.14], [2.45, 4.18, 19.25], [2.45, 2.57, 19.55], [7.34, 4.95, 19.69], [1.1, 6.3, 19.89], [3.79, 6.3, 19.89], [3.79, 9.08, 19.99], [1.1, 9.08, 19.99], [2.45, 5.49, 20.24], [7.34, 2.36, 20.3], [0.0, 0.0, 20.74], [4.89, 0.0, 20.74], [0.0, 7.66, 20.74], [4.89, 7.66, 20.74], [2.45, 2.36, 21.19], [7.34, 5.49, 21.24], [6.0, 9.08, 21.49], [8.68, 9.08, 21.49], [8.68, 6.3, 21.6], [6.0, 6.3, 21.6], [2.45, 4.95, 21.79], [7.34, 2.57, 21.93], [7.34, 4.18, 22.23], [1.1, 7.59, 22.34], [3.79, 7.59, 22.34], [7.34, 9.17, 22.37], [2.45, 3.43, 22.43], [8.68, 1.85, 22.45], [6.0, 1.85, 22.45], [2.45, 9.92, 22.56], [2.45, 8.31, 22.87], [7.34, 10.69, 23.01], [1.1, 0.56, 23.2], [3.79, 0.56, 23.2], [3.79, 3.33, 23.31], [1.1, 3.33, 23.31], [2.45, 11.23, 23.56], [7.36, 8.05, 23.55], [9.75, 5.58, 23.82], [4.84, 5.71, 23.9], [0.01, 1.88, 24.11], [4.87, 1.93, 24.07], [2.45, 8.06, 24.51], [7.36, 11.22, 24.56], [5.96, 3.47, 24.67], [8.61, 3.23, 24.82], [8.72, 0.5, 24.98], [6.03, 0.57, 24.93], [2.55, 10.64, 25.11], [7.42, 8.26, 25.15], [7.38, 9.85, 25.49], [1.1, 1.98, 25.67], [3.79, 1.98, 25.66], [7.25, 3.5, 25.61], [2.5, 9.12, 25.76], [8.81, 7.46, 25.54], [6.02, 7.59, 25.64], [2.45, 3.93, 26.93], [2.44, 2.31, 26.54], [7.49, 5.01, 26.23], [1.62, 6.47, 27.19], [4.11, 6.03, 27.27], [3.8, 8.89, 26.68], [1.16, 9.1, 26.65], [2.67, 5.35, 27.68], [6.87, 2.6, 26.92], [0.06, 0.01, 27.51], [4.69, 0.03, 27.29], [0.05, 7.61, 27.1], [5.13, 7.59, 27.28], [2.4, 1.32, 27.8], [7.69, 5.59, 27.74], [5.81, 9.06, 28.37], [8.53, 8.74, 27.72], [9.14, 6.15, 28.08], [6.6, 6.73, 27.97], [6.6, 3.03, 28.47], [7.41, 4.42, 28.84], [7.39, 9.08, 28.82], [7.59, 1.88, 29.1], [5.13, 3.03, 29.01], [7.77, 10.59, 29.21], [2.83, 7.49, 52.66], [2.47, 5.29, 51.8], [4.53, 4.54, 51.11], [2.09, 5.97, 49.7], [4.92, 3.83, 48.9], [2.87, 4.58, 48.17], [2.86, 7.45, 46.71], [2.48, 5.26, 45.95], [4.54, 4.52, 45.18], [2.1, 5.95, 43.74], [4.92, 3.83, 42.97], [2.86, 4.58, 42.21], [2.86, 7.45, 40.76], [2.48, 5.26, 40.0], [4.54, 4.52, 39.23], [2.1, 5.95, 37.79], [4.92, 3.83, 37.02], [2.86, 4.58, 36.26], [2.86, 7.43, 34.81], [2.48, 5.25, 34.02], [4.52, 4.52, 33.22], [2.08, 5.97, 31.76], [4.88, 3.83, 31.07], [2.8, 4.63, 30.13], [2.83, 1.75, 52.66], [2.47, 11.03, 51.8], [4.53, 10.28, 51.11], [2.09, 0.23, 49.7], [4.92, 9.58, 48.9], [2.87, 10.32, 48.17], [2.86, 1.71, 46.71], [2.48, 11.01, 45.95], [4.54, 10.26, 45.18], [2.1, 0.21, 43.74], [4.92, 9.57, 42.97], [2.86, 10.32, 42.21], [2.86, 1.71, 40.76], [2.48, 11.01, 40.0], [4.54, 10.26, 39.23], [2.1, 0.21, 37.79], [4.92, 9.57, 37.02], [2.86, 10.32, 36.26], [2.85, 1.72, 34.78], [2.49, 11.01, 34.07], [4.54, 10.27, 33.29], [2.14, 0.24, 31.85], [4.92, 9.58, 31.22], [2.84, 10.35, 30.28], [0.38, 6.05, 52.66], [0.02, 3.86, 51.8], [2.09, 3.1, 51.11], [9.43, 4.53, 49.7], [2.48, 2.4, 48.9], [0.42, 3.14, 48.17], [0.42, 6.01, 46.71], [0.03, 3.83, 45.95], [2.1, 3.08, 45.18], [9.44, 4.52, 43.74], [2.48, 2.39, 42.97], [0.42, 3.14, 42.21], [0.42, 6.01, 40.76], [0.03, 3.83, 40.0], [2.1, 3.08, 39.23], [9.44, 4.52, 37.79], [2.48, 2.39, 37.02], [0.42, 3.14, 36.26], [0.43, 6.02, 34.79], [0.03, 3.85, 34.05], [2.08, 3.09, 33.22], [9.44, 4.56, 31.79], [2.45, 2.42, 31.11], [0.41, 3.17, 30.26], [0.38, 0.31, 52.66], [0.02, 9.6, 51.8], [2.09, 8.85, 51.11], [9.43, 10.27, 49.7], [2.48, 8.14, 48.9], [0.42, 8.88, 48.17], [0.42, 0.27, 46.71], [0.03, 9.57, 45.95], [2.1, 8.82, 45.18], [9.44, 10.26, 43.74], [2.48, 8.13, 42.97], [0.42, 8.88, 42.21], [0.42, 0.27, 40.76], [0.03, 9.57, 40.0], [2.1, 8.82, 39.23], [9.44, 10.26, 37.79], [2.48, 8.13, 37.02], [0.42, 8.88, 36.26], [0.43, 0.27, 34.82], [0.04, 9.57, 34.08], [2.1, 8.83, 33.29], [9.47, 10.3, 31.9], [2.48, 8.17, 31.19], [0.48, 8.99, 30.35], [7.72, 4.62, 52.66], [7.36, 2.42, 51.8], [9.43, 1.67, 51.11], [6.98, 3.1, 49.7], [0.03, 0.96, 48.9], [7.76, 1.71, 48.17], [7.76, 4.58, 46.71], [7.37, 2.39, 45.95], [9.44, 1.65, 45.18], [6.99, 3.08, 43.74], [0.03, 0.96, 42.97], [7.76, 1.71, 42.21], [7.76, 4.58, 40.76], [7.37, 2.39, 40.0], [9.44, 1.65, 39.23], [6.99, 3.08, 37.79], [0.03, 0.96, 37.02], [7.76, 1.71, 36.26], [7.76, 4.6, 34.79], [7.36, 2.42, 34.07], [9.44, 1.67, 33.32], [6.92, 3.19, 31.9], [0.06, 1.01, 31.25], [7.8, 1.67, 30.66], [7.72, 10.36, 52.66], [7.36, 8.16, 51.8], [9.43, 7.41, 51.11], [6.98, 8.84, 49.7], [0.03, 6.71, 48.9], [7.76, 7.45, 48.17], [7.76, 10.32, 46.71], [7.37, 8.14, 45.95], [9.44, 7.39, 45.18], [6.99, 8.82, 43.74], [0.03, 6.7, 42.97], [7.76, 7.45, 42.21], [7.76, 10.32, 40.76], [7.37, 8.14, 40.0], [9.44, 7.39, 39.23], [6.99, 8.82, 37.79], [0.03, 6.7, 37.02], [7.76, 7.45, 36.26], [7.76, 10.32, 34.84], [7.37, 8.14, 34.1], [9.44, 7.41, 33.26], [6.94, 8.88, 31.99], [0.01, 6.78, 31.15], [7.73, 7.59, 30.5], [5.27, 3.18, 52.66], [4.91, 0.98, 51.8], [6.98, 0.23, 51.11], [4.54, 1.66, 49.7], [7.37, 11.01, 48.9], [5.31, 0.27, 48.17], [5.31, 3.14, 46.71], [4.93, 0.96, 45.95], [6.99, 0.21, 45.18], [4.54, 1.65, 43.74], [7.37, 11.01, 42.97], [5.31, 0.27, 42.21], [5.31, 3.14, 40.76], [4.93, 0.96, 40.0], [6.99, 0.21, 39.23], [4.54, 1.65, 37.79], [7.37, 11.01, 37.02], [5.31, 0.27, 36.26], [5.29, 3.16, 34.79], [4.91, 0.97, 34.08], [6.98, 0.22, 33.34], [4.5, 1.66, 31.88], [7.37, 11.04, 31.25], [5.24, 0.26, 30.43], [5.27, 8.93, 52.66], [4.91, 6.73, 51.8], [6.98, 5.98, 51.11], [4.54, 7.4, 49.7], [7.37, 5.27, 48.9], [5.31, 6.01, 48.17], [5.31, 8.88, 46.71], [4.93, 6.7, 45.95], [6.99, 5.95, 45.18], [4.54, 7.39, 43.74], [7.37, 5.26, 42.97], [5.31, 6.01, 42.21], [5.31, 8.88, 40.76], [4.93, 6.7, 40.0], [6.99, 5.95, 39.23], [4.54, 7.39, 37.79], [7.37, 5.26, 37.02], [5.31, 6.01, 36.26], [5.31, 8.87, 34.82], [4.92, 6.69, 34.08], [6.98, 5.97, 33.25], [4.51, 7.4, 31.91], [7.32, 5.33, 31.11], [5.17, 6.08, 30.36]], "relaxed_positions_A": [[2.42, 4.18, 7.82], [1.1, 7.5, 9.1], [3.82, 7.52, 9.14], [2.44, 3.46, 9.17], [2.45, 9.84, 9.3], [2.45, 8.19, 9.55], [1.12, 0.6, 10.0], [3.76, 0.61, 9.99], [3.79, 3.26, 10.04], [1.11, 3.25, 10.05], [2.45, 11.14, 10.22], [7.34, 6.98, 10.4], [9.76, 5.99, 10.56], [4.93, 5.97, 10.59], [0.19, 1.86, 10.95], [4.69, 1.87, 10.95], [2.43, 8.07, 11.26], [7.32, 11.1, 11.36], [6.05, 3.13, 11.42], [8.64, 3.15, 11.43], [8.68, 0.39, 11.49], [5.97, 0.37, 11.52], [2.45, 10.68, 11.82], [7.34, 7.9, 11.68], [7.34, 9.55, 11.29], [1.11, 1.81, 12.51], [3.77, 1.83, 12.5], [7.34, 3.36, 12.37], [2.44, 9.14, 12.44], [8.7, 7.67, 12.53], [5.99, 7.66, 12.54], [2.43, 4.14, 12.66], [2.44, 2.58, 13.03], [7.33, 4.86, 13.05], [1.1, 6.29, 13.25], [3.8, 6.27, 13.24], [3.77, 9.07, 13.38], [1.12, 9.08, 13.38], [2.45, 5.51, 13.61], [7.34, 2.32, 13.65], [0.09, 11.33, 14.28], [4.79, 11.33, 14.27], [0.01, 7.64, 14.07], [4.89, 7.64, 14.06], [2.45, 2.31, 14.61], [7.34, 5.48, 14.59], [6.0, 9.08, 14.86], [8.68, 9.08, 14.86], [8.68, 6.3, 14.97], [6.0, 6.3, 14.97], [2.45, 4.95, 15.16], [7.34, 2.57, 15.3], [7.34, 4.18, 15.6], [1.1, 7.59, 15.71], [3.79, 7.59, 15.71], [7.34, 9.17, 15.74], [2.45, 3.43, 15.8], [8.68, 1.85, 15.82], [6.0, 1.85, 15.82], [2.45, 9.92, 15.93], [2.45, 8.31, 16.24], [7.34, 10.69, 16.38], [1.1, 0.56, 16.57], [3.79, 0.56, 16.57], [3.79, 3.33, 16.68], [1.1, 3.33, 16.68], [2.45, 11.23, 16.93], [7.34, 8.1, 16.98], [0.0, 5.74, 17.43], [4.89, 5.74, 17.43], [0.0, 1.91, 17.43], [4.89, 1.91, 17.43], [2.45, 8.1, 17.87], [7.34, 11.23, 17.92], [6.0, 3.33, 18.17], [8.68, 3.33, 18.17], [8.68, 0.56, 18.28], [6.0, 0.56, 18.28], [2.45, 10.69, 18.47], [7.34, 8.31, 18.62], [7.34, 9.92, 18.92], [1.1, 1.85, 19.03], [3.79, 1.85, 19.03], [7.34, 3.43, 19.05], [2.45, 9.17, 19.11], [8.68, 7.59, 19.14], [6.0, 7.59, 19.14], [2.45, 4.18, 19.25], [2.45, 2.57, 19.55], [7.34, 4.95, 19.69], [1.1, 6.3, 19.89], [3.79, 6.3, 19.89], [3.79, 9.08, 19.99], [1.1, 9.08, 19.99], [2.45, 5.49, 20.24], [7.34, 2.36, 20.3], [0.0, 0.0, 20.74], [4.89, 0.0, 20.74], [0.0, 7.66, 20.74], [4.89, 7.66, 20.74], [2.45, 2.36, 21.19], [7.34, 5.49, 21.24], [6.0, 9.08, 21.49], [8.68, 9.08, 21.49], [8.68, 6.3, 21.6], [6.0, 6.3, 21.6], [2.45, 4.95, 21.79], [7.34, 2.57, 21.93], [7.34, 4.18, 22.23], [1.1, 7.59, 22.34], [3.79, 7.59, 22.34], [7.34, 9.17, 22.37], [2.45, 3.43, 22.43], [8.68, 1.85, 22.45], [6.0, 1.85, 22.45], [2.45, 9.92, 22.56], [2.45, 8.31, 22.87], [7.34, 10.69, 23.01], [1.1, 0.56, 23.2], [3.79, 0.56, 23.2], [3.79, 3.33, 23.31], [1.1, 3.33, 23.31], [2.45, 11.23, 23.57], [7.36, 8.06, 23.56], [9.73, 5.59, 23.88], [4.83, 5.74, 24.0], [0.02, 1.88, 24.12], [4.86, 1.93, 24.09], [2.45, 8.06, 24.51], [7.35, 11.22, 24.57], [5.96, 3.47, 24.66], [8.61, 3.24, 24.81], [8.71, 0.51, 24.96], [6.02, 0.58, 24.93], [2.57, 10.64, 25.1], [7.42, 8.26, 25.18], [7.38, 9.86, 25.49], [1.1, 1.98, 25.65], [3.77, 1.99, 25.66], [7.25, 3.5, 25.6], [2.5, 9.12, 25.76], [8.81, 7.47, 25.56], [6.01, 7.62, 25.66], [2.41, 3.95, 26.9], [2.43, 2.33, 26.55], [7.47, 5.03, 26.19], [1.65, 6.52, 27.26], [4.12, 5.98, 27.17], [3.78, 8.87, 26.69], [1.13, 9.13, 26.62], [2.69, 5.35, 27.68], [6.91, 2.58, 26.9], [0.02, 0.01, 27.5], [4.65, 0.02, 27.32], [0.05, 7.63, 27.16], [5.11, 7.58, 27.33], [2.38, 1.33, 27.8], [7.68, 5.6, 27.71], [5.76, 9.06, 28.4], [8.47, 8.73, 27.68], [9.15, 6.12, 28.04], [6.63, 6.76, 27.93], [6.6, 3.02, 28.44], [7.38, 4.42, 28.79], [7.35, 9.09, 28.81], [7.6, 1.9, 29.11], [5.11, 3.02, 28.93], [7.75, 10.6, 29.15], [2.83, 7.49, 52.66], [2.47, 5.29, 51.8], [4.54, 4.54, 51.11], [2.1, 5.97, 49.71], [4.93, 3.84, 48.9], [2.87, 4.58, 48.17], [2.87, 7.45, 46.71], [2.48, 5.27, 45.95], [4.55, 4.52, 45.18], [2.1, 5.95, 43.74], [4.93, 3.83, 42.97], [2.87, 4.58, 42.21], [2.87, 7.45, 40.77], [2.48, 5.27, 40.0], [4.55, 4.52, 39.24], [2.1, 5.95, 37.79], [4.93, 3.83, 37.03], [2.87, 4.58, 36.26], [2.87, 7.41, 34.83], [2.49, 5.24, 34.0], [4.55, 4.52, 33.22], [2.09, 5.98, 31.76], [4.9, 3.84, 31.07], [2.86, 4.67, 30.13], [2.83, 1.75, 52.66], [2.47, 11.04, 51.8], [4.54, 10.28, 51.11], [2.1, 0.23, 49.71], [4.93, 9.58, 48.9], [2.87, 10.32, 48.17], [2.87, 1.71, 46.71], [2.48, 11.01, 45.95], [4.55, 10.26, 45.18], [2.1, 0.21, 43.74], [4.93, 9.57, 42.97], [2.87, 10.32, 42.21], [2.87, 1.71, 40.77], [2.48, 11.01, 40.0], [4.55, 10.26, 39.24], [2.1, 0.21, 37.79], [4.93, 9.57, 37.03], [2.87, 10.32, 36.26], [2.86, 1.7, 34.8], [2.5, 11.0, 34.06], [4.55, 10.27, 33.31], [2.16, 0.23, 31.85], [4.91, 9.62, 31.21], [2.8, 10.34, 30.24], [0.39, 6.06, 52.66], [0.03, 3.86, 51.8], [2.09, 3.11, 51.11], [9.43, 4.53, 49.71], [2.48, 2.4, 48.9], [0.42, 3.14, 48.17], [0.42, 6.02, 46.71], [0.04, 3.83, 45.95], [2.1, 3.08, 45.18], [9.44, 4.52, 43.74], [2.48, 2.39, 42.97], [0.42, 3.14, 42.21], [0.42, 6.02, 40.77], [0.04, 3.83, 40.0], [2.1, 3.08, 39.24], [9.44, 4.52, 37.79], [2.48, 2.39, 37.03], [0.42, 3.14, 36.26], [0.44, 6.0, 34.8], [0.03, 3.84, 34.03], [2.09, 3.08, 33.23], [9.41, 4.57, 31.77], [2.43, 2.43, 31.12], [0.39, 3.17, 30.22], [0.39, 0.31, 52.66], [0.03, 9.6, 51.8], [2.09, 8.85, 51.11], [9.43, 10.28, 49.71], [2.48, 8.14, 48.9], [0.42, 8.89, 48.17], [0.42, 0.27, 46.71], [0.04, 9.57, 45.95], [2.1, 8.83, 45.18], [9.44, 10.26, 43.74], [2.48, 8.14, 42.97], [0.42, 8.89, 42.21], [0.42, 0.27, 40.77], [0.04, 9.57, 40.0], [2.1, 8.83, 39.24], [9.44, 10.26, 37.79], [2.48, 8.14, 37.03], [0.42, 8.89, 36.26], [0.43, 0.25, 34.83], [0.05, 9.56, 34.05], [2.11, 8.82, 33.31], [9.48, 10.27, 31.84], [2.47, 8.18, 31.22], [0.53, 8.99, 30.21], [7.73, 4.62, 52.66], [7.36, 2.42, 51.8], [9.43, 1.67, 51.11], [6.99, 3.1, 49.71], [0.04, 0.96, 48.9], [7.76, 1.71, 48.17], [7.76, 4.58, 46.71], [7.38, 2.4, 45.95], [9.44, 1.65, 45.18], [6.99, 3.08, 43.74], [0.04, 0.96, 42.97], [7.76, 1.71, 42.21], [7.76, 4.58, 40.77], [7.38, 2.4, 40.0], [9.44, 1.65, 39.24], [6.99, 3.08, 37.79], [0.04, 0.96, 37.03], [7.76, 1.71, 36.26], [7.76, 4.59, 34.8], [7.37, 2.41, 34.06], [9.44, 1.66, 33.33], [6.92, 3.19, 31.91], [0.07, 1.02, 31.24], [7.79, 1.68, 30.67], [7.73, 10.36, 52.66], [7.36, 8.16, 51.8], [9.43, 7.41, 51.11], [6.99, 8.84, 49.71], [0.04, 6.71, 48.9], [7.76, 7.45, 48.17], [7.76, 10.32, 46.71], [7.38, 8.14, 45.95], [9.44, 7.39, 45.18], [6.99, 8.82, 43.74], [0.04, 6.7, 42.97], [7.76, 7.45, 42.21], [7.76, 10.32, 40.77], [7.38, 8.14, 40.0], [9.44, 7.39, 39.24], [6.99, 8.82, 37.79], [0.04, 6.7, 37.03], [7.76, 7.45, 36.26], [7.78, 10.31, 34.85], [7.38, 8.13, 34.09], [9.45, 7.4, 33.27], [6.94, 8.88, 31.99], [0.02, 6.8, 31.14], [7.72, 7.6, 30.5], [5.28, 3.18, 52.66], [4.92, 0.99, 51.8], [6.99, 0.24, 51.11], [4.54, 1.66, 49.71], [7.38, 11.01, 48.9], [5.32, 0.27, 48.17], [5.31, 3.14, 46.71], [4.93, 0.96, 45.95], [6.99, 0.21, 45.18], [4.55, 1.65, 43.74], [7.38, 11.01, 42.97], [5.31, 0.27, 42.21], [5.31, 3.14, 40.77], [4.93, 0.96, 40.0], [6.99, 0.21, 39.24], [4.55, 1.65, 37.79], [7.38, 11.01, 37.03], [5.31, 0.27, 36.26], [5.3, 3.15, 34.81], [4.93, 0.97, 34.07], [6.99, 0.21, 33.34], [4.52, 1.67, 31.86], [7.37, 11.04, 31.24], [5.29, 0.29, 30.39], [5.28, 8.93, 52.66], [4.92, 6.73, 51.8], [6.99, 5.98, 51.11], [4.54, 7.41, 49.71], [7.38, 5.27, 48.9], [5.32, 6.01, 48.17], [5.31, 8.89, 46.71], [4.93, 6.7, 45.95], [6.99, 5.95, 45.18], [4.55, 7.39, 43.74], [7.38, 5.26, 42.97], [5.31, 6.02, 42.21], [5.31, 8.89, 40.77], [4.93, 6.7, 40.0], [6.99, 5.95, 39.24], [4.55, 7.39, 37.79], [7.38, 5.26, 37.03], [5.31, 6.02, 36.26], [5.31, 8.86, 34.84], [4.93, 6.69, 34.06], [6.99, 5.97, 33.24], [4.52, 7.4, 31.9], [7.29, 5.33, 31.08], [5.11, 6.11, 30.28]], "largest_force_eV_per_A": 0.057}, "notes_on_the_results": {"warnings": ["Alone, the slab of BaTiSi₃O₉ has states deep in its gap, as a face that isn't fully reconstructed does. Its bare levels, the dipole and the work may therefore be far from a real surface's, and so may the line-up where the crystals hardly bond.", "The joined cell has next to no gap in r²SCAN, so the offsets depend on how the states there are filled.", "The joined cell has rearranged, moving an atom of O in BaTiSi₃O₉ by 1.5 Å, and another search could end elsewhere.", "Alone, the slab of BaTiSi₃O₉ has rearranged, moving an atom of O by 2.1 Å. Its bare levels are that slab's, and the work is measured against it.", "The method joins the film to the table's slab again only where under 0.5 J/m² of work is left, so this joined cell is the search's own, and may not be the lowest. A lower one would have a higher work, and could have another line-up and dipole.", "The comparison with measurements had each search's own bare slabs and joined cell, so it doesn't test a work that is found this way."]}, "run_times": ["structure search with the learned potential PET-MAD and D3 (360 atoms): 1,293 s on 16 vCPUs (AMD EPYC).", "r²SCAN+rVV10 potentials and edges of a bulk crystal in our DFT code, 2 runs (6 to 28 atoms): 6 to 8 s each on 16 vCPUs (AMD EPYC).", "HSE06 band edges of a bulk crystal in our DFT code (28 atoms): 24 s on 60 vCPUs (Intel Xeon).", "HSE06 band edges of a bulk crystal in our DFT code (6 atoms): 5 s on 16 vCPUs (AMD EPYC).", "r²SCAN+rVV10 relaxation of a slab in our DFT code, 3 runs (168 to 360 atoms): 325 to 1,730 s each on 16 vCPUs (AMD EPYC, Intel Xeon).", "r²SCAN+rVV10 single point of a slab in our DFT code, 3 runs (168 to 360 atoms): 91 to 511 s each on 16 vCPUs (AMD EPYC, Intel Xeon).", "r²SCAN+rVV10 single point of the table's slab in our DFT code (168 atoms): 69 s on 16 vCPUs (AMD EPYC).", "HSE06 band edges of BaTiSi₃O₉, at listed points and over the zone, in our DFT code (28 atoms): 31 s on 16 vCPUs (AMD EPYC).", "HSE06 band edges of RuP₂, at listed points and over the zone, in our DFT code (6 atoms): 15 s on 16 vCPUs (Intel Xeon)."]}